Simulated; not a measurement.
{"material": "P4/nmm LaOF(101) on Fm-3m GeTe(111)", "family": "junctions of semiconductors and insulators", "design": {"substrate": "GeTe Fm-3m", "film": "LaOF", "fit": 1}, "method": "One abrupt interface between two stoichiometric slabs in vacuum, at 0 K, with the film strained to the substrate. Indices are on the axes of each space group's standard setting. Each crystal was relaxed beforehand in r²SCAN+rVV10 in VASP. The learned potential PET-MAD ranked its faces and endings, and with D3 chose the arrangement, and but for magnetic metals and some other magnets set the film's thinning and inner displacements and each slab's far face, which DFT holds as they are. r²SCAN+rVV10 in our DFT code (PAW, 480 eV, dipole correction) relaxed up to 6 Å on each side of the interface, and the same atoms of each slab alone, for up to three pairs of endings. The values are those of the pair with the highest work of separation less the cost of its two cuts, which is the potential's less what the bare slabs gain in DFT. Band edges are those of the unstrained bulk crystals in HSE06, plus any spin–orbit shift from r²SCAN in VASP, lined up by the atoms' potentials in each slab's middle, and followed to the interface along any field there.", "check_against_measurements": {"summary": "The valence offsets were compared with published measurements on 103 pairs, whatever face was measured, and the conduction offsets on 40, many of them derived from measured gaps. They were 0.91 and 0.93 eV off (root mean square). Half of the valence offsets were within 0.38 eV, but 19 missed by over 1 eV, and the worst by 3.9 eV. Sorted afterwards, those with a face that is said to be made neutral by a partly filled plane, or with a warning of a field, did no better than predicting no change, and those with a gap of over 6 eV were about 1.2 eV off. The work and the dipole are unchecked. About a fifth of the library was added after this comparison: most of its magnets, ordered alloys and semimetals, every crystal of over 24 atoms, and those with Pr, Nd or a noble gas.", "properties": {"valence offset": {"bar": "missed, with a mean error in a change of 0.92 eV, against a bar of 0.35 and 1.76 for predicting no change", "least_change_taken_as_resolved": "0.95 eV"}, "conduction offset": {"bar": "missed, with a mean error in a change of 0.70 eV, against a bar of 0.35 and 1.42 for predicting no change", "least_change_taken_as_resolved": "0.95 eV"}}}, "known_limit": "Our DFT code often warns that a k-mesh, which is shifted off Γ, lacks the crystal's symmetry. For 107 bulk crystals with that warning, the HSE06 gaps were within 0.1 eV of VASP's. Its effect on the slabs is untested.", "warnings": ["Spin–orbit coupling may close or invert GeTe's gap, which these edges don't allow for, so they may be out by a few tenths of an eV.", "Nothing tests how far the two crystals would react in time, or whether this interface could be grown. Other faces, endings or oxygen contents can give very different values."], "caution": "Some of these results are doubtful; see the notes after them.", "substrate": {"formula": "GeTe", "space_group": "Fm-3m", "lattice_lengths_A": [5.945, 5.945, 5.945], "face": "(111)", "cells_in_the_ending": 2, "outer_planes_before_relaxing": "Ge, Te₂ at 1.7 Å", "on_the_relaxed_bare_face": "each element's outermost atom lies at a depth of 0.0 Å for Ge and 1.3 Å for Te", "hse06_gap_eV": 0.28, "r2scan_rvv10_gap_without_spin_orbit_coupling_eV": 0.12, "spin_orbit_coupling_included": true, "bare_ionisation_energy_eV": 4.45, "bare_electron_affinity_eV": 4.17}, "film": {"formula": "LaOF", "space_group": "P4/nmm", "lattice_lengths_A": [4.059, 4.059, 5.797], "face": "(101)", "cells_in_the_ending": 1, "outer_planes_before_relaxing": "OF, La₂ at 0.8 Å, OF at 1.7 Å", "on_the_relaxed_bare_face": "each element's outermost atom lies at a depth of 0.0 Å for F, 0.0 Å for O and 0.6 Å for La", "note": "The lattice lengths are the unstrained crystal's, and the bare levels the strained film's.", "hse06_gap_eV": 6.39, "r2scan_rvv10_gap_without_spin_orbit_coupling_eV": 5.02, "spin_orbit_coupling_included": true, "bare_ionisation_energy_eV": 6.49, "bare_electron_affinity_eV": 0.1}, "fit": "1 cell of LaOF(101) on 2 of GeTe(111), with [010] along [10-1], in 30.6 Å² and 64 atoms; the film is strained by +3.6% and +2.9% in the plane and −2.9% along its normal", "values": {"valence_offset_eV": -4.16, "conduction_offset_eV": 1.95, "work_of_separation_J_per_m2": 0.55, "shortest_distance_across_A": 1.96, "interface_dipole_eV": -2.12, "alignment": "straddling (type I), with the lower conduction edge in GeTe and the higher valence edge in GeTe"}, "standard_errors": {}, "definitions": {"valence_offset_eV": "The film's valence edge less the substrate's.", "conduction_offset_eV": "The film's conduction edge less the substrate's.", "work_of_separation_J_per_m2": "The energy to part the interface into two relaxed slabs, with the film still strained.", "shortest_distance_across_A": "The shortest distance between an atom of the substrate and one of the film.", "interface_dipole_eV": "How far joining raises the film's levels against the substrate's, from where a common vacuum level puts them."}, "search": ["the learned potential PET-MAD, with D3's dispersion, relaxed 32 placings, and has a work of separation of 0.61 J/m² for this one", "GeTe(111) is made neutral by a partly filled outer plane, and ends, before relaxing and in 2 cells of its face, in Ge, Te₂ at 1.7 Å", "LaOF ends, before relaxing and in one cell of its face, in OF, La₂ at 0.8 Å, OF at 1.7 Å"], "other_endings": [], "bonding": "shortest distance across 1.96 Å (O–Ge, the film's atom first); contacts within 1.17 times their covalent radii and 0.7 Å of both atoms' shortest: O–Ge 3.3 per nm² at 1.96 Å, La–Te 3.3 per nm² at 3.84 Å", "structure": {"cell_A": [[4.204, 0.0, 0.0], [0.0, 7.281, 0.0], [0.0, 0.0, 56.0]], "symbols": "Ge Te Te Ge Ge Te Te Ge Ge Te Te Ge Ge Te Te Ge Ge Te Te Ge Ge Te Te Ge Ge Te Te Ge O F La La O F O F La La O F O F La La O F O F La La O F O F La La O F O F La La O F", "substrate_atoms": 28, "positions_from_the_learned_potential_A": [[2.12, 6.06, 6.52], [0.01, 4.82, 7.89], [2.11, 1.15, 7.91], [0.01, 0.04, 9.44], [2.11, 3.71, 9.96], [2.1, 6.01, 11.51], [0.0, 2.41, 11.42], [2.1, 1.21, 13.19], [4.2, 4.85, 13.19], [0.0, 7.28, 14.91], [2.1, 3.64, 14.91], [0.0, 2.43, 16.62], [2.1, 6.07, 16.62], [2.1, 1.21, 18.34], [4.2, 4.85, 18.34], [2.1, 3.64, 20.06], [0.0, 7.28, 20.06], [0.0, 2.43, 21.77], [2.1, 6.07, 21.77], [0.0, 4.85, 23.49], [2.1, 1.21, 23.49], [2.1, 3.67, 25.21], [4.12, 0.05, 25.19], [2.23, 5.96, 26.77], [0.04, 2.39, 27.13], [4.11, 5.01, 28.57], [2.16, 1.24, 28.79], [2.33, 3.6, 30.02], [0.95, 4.62, 49.42], [3.05, 0.99, 49.48], [3.05, 3.64, 48.79], [0.94, 6.82, 48.65], [3.05, 5.81, 47.91], [0.95, 2.2, 47.87], [0.95, 6.98, 46.3], [3.05, 3.4, 46.31], [3.04, 5.99, 45.58], [0.94, 1.94, 45.41], [3.05, 0.94, 44.71], [0.94, 4.56, 44.72], [0.95, 2.11, 43.05], [3.05, 5.77, 43.05], [3.05, 1.11, 42.35], [0.95, 4.34, 42.18], [3.05, 3.34, 41.48], [0.94, 6.95, 41.49], [0.95, 4.5, 39.82], [3.05, 0.89, 39.82], [3.05, 3.5, 39.12], [0.95, 6.73, 38.95], [3.05, 5.73, 38.26], [0.94, 2.07, 38.26], [0.95, 6.9, 36.59], [3.05, 3.28, 36.59], [3.04, 5.88, 35.94], [0.95, 1.85, 35.72], [3.06, 0.83, 34.96], [0.94, 4.46, 35.05], [0.96, 2.11, 33.37], [3.02, 5.54, 33.42], [3.04, 0.97, 32.65], [0.87, 4.31, 32.58], [3.15, 3.22, 31.73], [0.91, 6.82, 32.18]], "relaxed_positions_A": [[2.12, 6.06, 6.52], [0.01, 4.82, 7.89], [2.11, 1.15, 7.91], [0.01, 0.04, 9.44], [2.11, 3.71, 9.96], [2.1, 6.01, 11.51], [0.0, 2.41, 11.42], [2.1, 1.21, 13.19], [4.2, 4.85, 13.19], [0.0, 7.28, 14.91], [2.1, 3.64, 14.91], [0.0, 2.43, 16.62], [2.1, 6.07, 16.62], [2.1, 1.21, 18.34], [4.2, 4.85, 18.34], [2.1, 3.64, 20.06], [0.0, 7.28, 20.06], [0.0, 2.43, 21.77], [2.1, 6.07, 21.77], [0.0, 4.85, 23.49], [2.1, 1.21, 23.49], [2.08, 3.66, 25.22], [4.15, 0.06, 25.2], [2.25, 5.98, 26.76], [0.08, 2.37, 27.1], [4.16, 5.01, 28.56], [2.17, 1.19, 28.8], [2.36, 3.59, 29.93], [0.97, 4.61, 49.33], [3.08, 0.99, 49.4], [3.07, 3.64, 48.71], [0.97, 6.82, 48.56], [3.07, 5.8, 47.82], [0.97, 2.2, 47.78], [0.97, 6.98, 46.21], [3.07, 3.4, 46.23], [3.07, 5.99, 45.5], [0.97, 1.94, 45.33], [3.07, 0.94, 44.63], [0.97, 4.56, 44.63], [0.97, 2.11, 42.96], [3.07, 5.77, 42.96], [3.07, 1.11, 42.26], [0.97, 4.34, 42.09], [3.07, 3.34, 41.4], [0.97, 6.95, 41.4], [0.97, 4.5, 39.73], [3.07, 0.89, 39.73], [3.07, 3.5, 39.04], [0.97, 6.73, 38.87], [3.07, 5.73, 38.17], [0.97, 2.07, 38.18], [0.97, 6.9, 36.51], [3.07, 3.28, 36.51], [3.07, 5.89, 35.82], [0.98, 1.85, 35.61], [3.08, 0.83, 34.88], [0.96, 4.46, 34.98], [0.99, 2.1, 33.28], [3.05, 5.53, 33.34], [3.08, 0.97, 32.53], [0.91, 4.31, 32.49], [3.16, 3.23, 31.69], [0.96, 6.81, 32.15]], "largest_force_eV_per_A": 0.058}, "notes_on_the_results": {"warnings": ["GeTe's bare levels, and so the dipole, are those of its partly filled plane, and may be far from a real surface's. So may the line-up, where the crystals hardly bond.", "In the slab of LaOF, the elements' potentials have shifted from the bulk's by amounts that differ by 0.31 eV, and their mean places its edges."]}, "run_times": ["structure search with the learned potential PET-MAD and D3 (64 atoms): 151 s on 16 vCPUs (AMD EPYC).", "r²SCAN+rVV10 potentials and edges of a bulk crystal in our DFT code, 2 runs (2 to 6 atoms): 3 to 4 s each on 16 vCPUs (AMD EPYC).", "HSE06 band edges of a bulk crystal in our DFT code, 2 runs (2 to 6 atoms): 5 to 8 s each on 16 vCPUs (AMD EPYC).", "r²SCAN+rVV10 relaxation of a slab in our DFT code, 3 runs (28 to 64 atoms): 71 to 270 s each on 16 vCPUs (Intel Xeon).", "r²SCAN+rVV10 single point of a slab in our DFT code, 3 runs (28 to 64 atoms): 30 to 262 s each on 16 vCPUs (AMD EPYC, Intel Xeon)."]}